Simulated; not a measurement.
{"property": "nucleation of a metal on a surface: a small cluster, flat against heaped", "metal": "Rh", "atoms": 3, "substrate": "TiN(111), with a full layer of NH in the places of the next N", "series": ["Rh clusters on TiN(111), with a full layer of NH in the places of the next N, by the number of atoms", "Clusters of 3 atoms on TiN(111), with a full layer of NH in the places of the next N, by the metal", "Clusters of 3 Rh atoms, by the substrate"], "slab": "The slab was cut from the bulk crystal, with 7 atomic layers, of which 4 are Ti. The lowest 3 are held at the bulk's places. A held layer of O covers its back. Its cell has 120 atoms. The full, ordered layer is an idealised ending.", "method": "Plane-wave PAW DFT, with a dipole correction, a 3×3 k-mesh and 0.15 eV of Gaussian smearing, from which the energies are extrapolated to none. r²SCAN+rVV10 (cutoff 570 eV) chose the structures. RPBE (510 eV) and PBEsol (510 eV) relaxed those again wherever they give a value, with no wider search. All are on r²SCAN+rVV10's lattice. In the DFT code each final energy had a search for lower electronic states with collinear spins, which doesn't try every magnetic order. There is no spin–orbit, zero-point or thermal term, and no vibrations were calculated. The free atom is in each method's lowest state, which needn't be the real atom's.", "search": "The learned potentials PET-MAD-S v1.6.0 and PET-OMat-S v1.0.0 (with D3) and a third one relaxed 454 random, grown and altered starts, some of them as deep as the lone adatom, and any that split or came within 4.3 Å of its periodic image was dropped. r²SCAN+rVV10 at 450 eV on a 2×2 k-mesh shifted off Γ began to relax 27 of their low structures, and went on with 11, of which 5 had the full settings. A potential also chose some of the relaxations' steps, but every structure here ends on DFT's own forces (at most 0.06 eV/Å, or 0.08 in the other relaxed methods).", "definitions": "A cluster is heaped if an atom sits on top of others, or stands over 1.2 Å above one and clearly further from the slab, so an upright one counts. Any other is called flat, and can be tilted, puckered or even three-dimensional. Either may be a saddle. One under which a bond of the slab has parted counts apart, as reacted. Reactions, alloying and defects weren't searched for. But for their difference, the energies are of the lower of flat and heaped, and a positive binding is a gain.", "known_errors": "This method missed our own marks against measurements. In r²SCAN+rVV10, dimers' binding on metals had a median error of 47% (0.09 eV; always guessing the measured median gives 34%), too strong in 6 of 14, with the right sign in 10 of 11 changes over 0.1 eV. Lone atoms' binding, nearly all on metals, had a median error of 26% (0.53 eV; always guessing the measured median gives 15%), too strong in 21 of 26, with the right sign in 48 of 62 changes over 0.1 eV. Whether the flat cluster of six is the lower gave the observed wetting in 50 of 59 pairs, and wrongly said 'wets' in 9 and 'does not wet' in 0, while guessing that metals alone are wetted gets 50. No nitride, silica or passivated face was among these. A search of twice the effort from another seed, on 25 random pairs of this sort, ended over 0.1 eV lower for 8 of 129 structures and as much higher for 1 (by at most 1.2 eV, or 11% of that one's binding against free atoms). It found 6 forms that the first hadn't, and missed 3. With a denser mesh (and a metal one layer thicker) or a wider sheet, the binding per atom of 12 clusters of four against free atoms moved by at most 0.09 eV (2%). Heaped less flat moved by at most 0.11 eV (10% of its mean size), but for one case whose new search missed the lowest heap, by 2.0 eV.", "doubts": ["Some of these results are doubtful; see the notes after them."], "energies_eV": {"heaped less flat, for the whole cluster (positive if flat is lower)": {"r²SCAN+rVV10": -0.65, "RPBE": -0.86}, "binding per atom, against lone adatoms": {"r²SCAN+rVV10": 0.47, "RPBE": 0.59}, "binding of the last atom, against a lone adatom": {"r²SCAN+rVV10": 1.15, "RPBE": 1.37}, "energy per atom over the bulk metal": {"r²SCAN+rVV10": 3.04, "RPBE": 2.73}, "binding per atom, against free atoms": {"r²SCAN+rVV10": 2.75, "RPBE": 2.25}}, "agreement_on_the_sign": {"heaped less flat, for the whole cluster (positive if flat is lower)": "all 2 methods agree", "binding per atom, against lone adatoms": "all 2 methods agree"}, "changes_of_form": ["In PBEsol the heaped cluster reacted with the surface."], "reacted_over_the_lowest_intact_in_r²SCAN+rVV10_eV": -3.77, "structures_in_r²SCAN+rVV10": {"surface_cell_ang": [[10.35, 0.0], [-5.17, 8.96]], "flat": {"shape": "planar", "raised_atoms": 0, "distances_between_neighbours_ang": [2.45, 2.56], "each_atom's_nearest_in_the_slab_ang": ["N 2.01, N 2.04, N 2.13", "N 1.96, H 2.16", "N 2.08, H 2.23, H 2.26, N 2.28"], "heights_over_the_clean_slab's_highest_atom_but_H_ang": [0.95, 1.75, 1.51], "largest_move_of_a_slab_atom_but_H_ang": 0.26, "bader_charge_e": 0.4, "atoms'_Hirshfeld_moments_muB": [0.0, 0.4, 0.6], "moment_of_the_cell_muB": 1.0, "work_function_eV": 3.36, "binding_within_the_cluster_lifted_off_and_frozen_eV": 4.11, "binding_of_that_frozen_cluster_to_the_slab_eV": 3.48, "distance_to_its_periodic_image_ang": 6.4, "atoms_from_its_middle_ang": ["Rh -2.21 0.76 -0.45", "Rh 0.19 0.43 0.35", "Rh 2.02 -1.19 0.11"], "nearest_slab_atoms_ang": ["N 1.14 0.90 -1.31", "N -1.55 -0.94 -1.30", "N -1.50 2.47 -1.27", "N 1.03 -2.31 -1.33", "N -4.17 0.81 -1.29", "H 1.84 1.37 -0.70", "H 4.12 -0.65 -0.39", "H 0.55 -2.77 -0.55", "N 3.72 -0.70 -1.33", "H -1.27 -1.45 -0.45", "H -1.19 2.98 -0.44", "H -4.70 0.89 -0.43", "Ti -0.60 0.80 -2.37", "Ti 1.94 -0.72 -2.39", "Ti -3.25 -0.73 -2.40", "Ti -3.23 2.31 -2.40", "H 3.62 -3.65 -0.41", "N -2.35 0.79 -3.64", "N 3.67 -3.68 -1.43"]}, "heaped": {"shape": "planar", "raised_atoms": 1, "distances_between_neighbours_ang": [2.31, 2.49, 2.49], "each_atom's_nearest_in_the_slab_ang": ["N 2.06, N 2.07, N 2.17, H 2.30", "H 2.62", "N 2.15, H 2.23"], "heights_over_the_clean_slab's_highest_atom_but_H_ang": [1.09, 3.28, 2.0], "largest_move_of_a_slab_atom_but_H_ang": 0.16, "bader_charge_e": 0.13, "atoms'_Hirshfeld_moments_muB": [0.6, 1.4, 0.8], "moment_of_the_cell_muB": 3.0, "work_function_eV": 3.94, "binding_within_the_cluster_lifted_off_and_frozen_eV": 5.67, "binding_of_that_frozen_cluster_to_the_slab_eV": 2.58, "distance_to_its_periodic_image_ang": 8.1, "atoms_from_its_middle_ang": ["Rh -0.94 0.47 -1.03", "Rh -0.42 -0.60 1.16", "Rh 1.36 0.13 -0.13"], "nearest_slab_atoms_ang": ["N -0.22 2.11 -2.05", "N -0.23 -1.15 -2.11", "N 2.41 0.48 -1.97", "N -2.88 0.51 -2.01", "H 3.09 0.89 -1.31", "H -0.03 -1.64 -1.21", "H 0.10 2.61 -1.21", "H -3.42 0.50 -1.15", "Ti 0.66 0.49 -3.08", "Ti -1.96 -1.00 -3.13", "Ti -1.95 2.01 -3.11", "H 2.27 -2.42 -1.12", "N -1.07 0.50 -4.36"]}, "reacted": {"shape": "planar", "distances_between_neighbours_ang": [2.62, 2.62, 2.62], "each_atom's_nearest_in_the_slab_ang": ["N 2.03, N 2.03, N 2.07", "N 2.03, N 2.03, N 2.07", "N 2.03, N 2.03, N 2.07"], "heights_over_the_clean_slab's_highest_atom_but_H_ang": [0.75, 0.75, 0.75], "slab_bonds_parted": {"N–Ti": 3}, "largest_move_of_a_slab_atom_but_H_ang": 0.82, "bader_charge_e": 0.5, "atoms'_Hirshfeld_moments_muB": [0.0, 0.0, 0.0], "moment_of_the_cell_muB": 0.0, "work_function_eV": 2.91, "distance_to_its_periodic_image_ang": 8.2, "atoms_from_its_middle_ang": ["Rh -1.51 0.00 0.00", "Rh 0.76 -1.31 0.00", "Rh 0.76 1.31 0.00"], "nearest_slab_atoms_ang": ["N -1.15 -1.99 -0.16", "N 2.29 0.00 -0.16", "N -1.15 1.99 -0.16", "N 1.74 3.02 -0.63", "N 1.74 -3.02 -0.63", "N -3.49 0.00 -0.63", "H -4.03 0.00 0.23", "H 2.02 -3.49 0.23", "H 2.02 3.49 0.23", "Ti 0.00 0.00 -2.03", "Ti -2.57 1.55 -1.74", "Ti 2.63 -1.45 -1.74", "Ti -0.06 -3.00 -1.74", "Ti -0.06 3.00 -1.74", "Ti -2.57 -1.55 -1.74", "Ti 2.63 1.45 -1.74", "H 3.03 0.00 0.54", "H -1.51 -2.62 0.54", "H -1.51 2.62 0.54", "N 0.86 1.50 -3.06", "N -1.73 0.00 -3.06", "N 0.86 -1.50 -3.06"]}}, "lone_adatom": {"binding_against_the_free_atom_eV": {"r²SCAN+rVV10": 2.28, "RPBE": 1.67, "PBEsol": 3.64}, "in_r²SCAN+rVV10": {"each_atom's_nearest_in_the_slab_ang": ["N 2.02, N 2.02, N 2.02"], "heights_over_the_clean_slab's_highest_atom_but_H_ang": [0.83], "largest_move_of_a_slab_atom_but_H_ang": 0.22, "bader_charge_e": 0.16, "atoms'_Hirshfeld_moments_muB": [0.2], "moment_of_the_cell_muB": 0.2, "work_function_eV": 2.7}}, "free_atom's_unpaired_electrons": {"r²SCAN+rVV10": 3.0, "RPBE": 3.0, "PBEsol": 3.0}, "bulk_metal_cohesive_energy_eV": {"r²SCAN+rVV10": 5.79, "RPBE": 4.99, "PBEsol": 6.67}, "clean_slab_in_r²SCAN+rVV10": {"work_function_eV": 2.51}, "other_runs": "Those of the lone adatom, the clean slab and the other references are in this pair's record of two atoms, and each smaller cluster's in its own.", "notes_on_the_results": {"doubts": ["With 2 and 3 atoms a structure that is over 1 eV lower counts as reacted only because it stretches a bond by under 0.3 Å past our limit. So energies that use that size rest on that limit, and can jump between sizes or metals.", "With 1, 2 and 3 Rh a reacted structure lies lower in r²SCAN+rVV10, so the intact ones that the energies use are only metastable."]}, "run_times": ["relaxations with a learned potential, and not DFT, 4 runs (123 atoms): 1 to 23 s each on one shared H100.", "search for a cluster's structures on the learned potential PET-MAD-S v1.6.0 (123 atoms): 608 s on 8 vCPUs (AMD EPYC).", "search for a cluster's structures on the learned potential PET-OMat-S v1.0.0 (123 atoms): 1,187 s on 8 vCPUs (AMD EPYC).", "r²SCAN+rVV10 points of a first look at a cluster, in the DFT code, 9 runs (123 atoms): 117 to 1,003 s each on 16 vCPUs (AMD EPYC, Intel Xeon).", "r²SCAN+rVV10 points of a first look at a cluster (first steps chosen on PET-OMat-S v1.0.0, corrected to them), in the DFT code, 11 runs (123 atoms): 127 to 652 s each on 16 vCPUs (AMD EPYC, Intel Xeon).", "r²SCAN+rVV10 points of a first look at a cluster (first steps chosen on PET-MAD-S v1.6.0, corrected to them), in the DFT code, 7 runs (123 atoms): 120 to 472 s each on 16 vCPUs (AMD EPYC, Intel Xeon).", "r²SCAN+rVV10 points that relax a cluster (first steps chosen on PET-OMat-S v1.0.0, corrected to them), in the DFT code, 5 runs (123 atoms): 75 to 478 s each on 16 vCPUs (AMD EPYC, Intel Xeon).", "r²SCAN+rVV10 points that relax a cluster (first steps chosen on PET-MAD-S v1.6.0, corrected to them), in the DFT code, 2 runs (123 atoms): 268 to 293 s each on 16 vCPUs (Intel Xeon).", "r²SCAN+rVV10 points that relax a cluster, with the search for lower states (first steps chosen on PET-OMat-S v1.0.0, corrected to them), in the DFT code (123 atoms): 1,673 s on 32 vCPUs (AMD EPYC).", "r²SCAN+rVV10 points that relax a cluster, with the search for lower states (first steps chosen on PET-MAD-S v1.6.0, corrected to them), in the DFT code, 4 runs (123 atoms): 494 to 1,551 s each on 32 vCPUs (AMD EPYC).", "search for a cluster's structures at the lone adatom's depth, on the learned potential PET-MAD-S v1.6.0 (123 atoms): 204 s on 16 vCPUs (AMD EPYC).", "search for a cluster's structures at the lone adatom's depth, on the learned potential PET-OMat-S v1.0.0 (123 atoms): 94 s on 16 vCPUs (Intel Xeon).", "RPBE points that relax a cluster, with the search for lower states (first steps chosen on PET-OMat-S v1.0.0, corrected to them), in the DFT code (123 atoms): 864 s on 32 vCPUs (AMD EPYC).", "PBEsol points that relax a cluster, with the search for lower states (first steps chosen on PET-OMat-S v1.0.0, corrected to them), in the DFT code (123 atoms): 531 s on 32 vCPUs (AMD EPYC).", "r²SCAN+rVV10 single points of a cluster lifted off its slab, with the search for lower states, in the DFT code, 2 runs (3 atoms): 262 to 1,280 s each on 8 vCPUs (AMD EPYC).", "RPBE points that relax a cluster, with the search for lower states (first steps chosen on PET-MAD-S v1.6.0, corrected to them), in the DFT code (123 atoms): 788 s on 32 vCPUs (Intel Xeon).", "PBEsol points that relax a cluster, with the search for lower states (first steps chosen on PET-MAD-S v1.6.0, corrected to them), in the DFT code (123 atoms): 2,837 s on 32 vCPUs (Intel Xeon)."]}